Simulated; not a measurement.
{"material": "F-43m AlAs(110) on Fm-3m HfO₂(110)", "family": "junctions of semiconductors and insulators", "design": {"substrate": "HfO2 Fm-3m", "film": "AlAs", "fit": 1}, "method": "One abrupt interface between two stoichiometric slabs in vacuum, at 0 K, with the film strained to the substrate. Indices are on the axes of each space group's standard setting. Each crystal was relaxed beforehand in r²SCAN+rVV10 in VASP. The learned potential PET-MAD ranked its faces and endings, and with D3 chose the arrangement, and but for magnetic metals and some other magnets set the film's thinning and inner displacements and each slab's far face, which DFT holds as they are. r²SCAN+rVV10 in our DFT code (PAW, 480 eV, dipole correction) relaxed up to 6 Å on each side of the interface, and the same atoms of each slab alone, for up to three pairs of endings. The values are those of the pair with the highest work of separation less the cost of its two cuts, which is the potential's less what the bare slabs gain in DFT. Band edges are those of the unstrained bulk crystals in HSE06, plus any spin–orbit shift from r²SCAN in VASP, lined up by the atoms' potentials in each slab's middle, and followed to the interface along any field there.", "check_against_measurements": {"summary": "The valence offsets were compared with published measurements on 103 pairs, whatever face was measured, and the conduction offsets on 40, many of them derived from measured gaps. They were 0.91 and 0.93 eV off (root mean square). Half of the valence offsets were within 0.38 eV, but 19 missed by over 1 eV, and the worst by 3.9 eV. Sorted afterwards, those with a face that is said to be made neutral by a partly filled plane, or with a warning of a field, did no better than predicting no change, and those with a gap of over 6 eV were about 1.2 eV off. The work and the dipole are unchecked. About a fifth of the library was added after this comparison: most of its magnets, ordered alloys and semimetals, every crystal of over 24 atoms, and those with Pr, Nd or a noble gas.", "properties": {"valence offset": {"bar": "missed, with a mean error in a change of 0.92 eV, against a bar of 0.35 and 1.76 for predicting no change", "least_change_taken_as_resolved": "0.95 eV"}, "conduction offset": {"bar": "missed, with a mean error in a change of 0.70 eV, against a bar of 0.35 and 1.42 for predicting no change", "least_change_taken_as_resolved": "0.95 eV"}}}, "known_limit": "Our DFT code often warns that a k-mesh, which is shifted off Γ, lacks the crystal's symmetry. For 107 bulk crystals with that warning, the HSE06 gaps were within 0.1 eV of VASP's. Its effect on the slabs is untested.", "warnings": ["Nothing tests how far the two crystals would react in time, or whether this interface could be grown. Other faces, endings or oxygen contents can give very different values."], "caution": "Some of these results are doubtful; see the notes after them.", "substrate": {"formula": "HfO2", "space_group": "Fm-3m", "lattice_lengths_A": [5.038, 5.038, 5.038], "face": "(110)", "cells_in_the_ending": 1, "outer_planes_before_relaxing": "HfO₂, HfO₂ at 1.8 Å", "on_the_relaxed_bare_face": "each element's outermost atom lies at a depth of 0.0 Å for O and 0.3 Å for Hf", "hse06_gap_eV": 5.43, "r2scan_rvv10_gap_without_spin_orbit_coupling_eV": 4.29, "spin_orbit_coupling_included": true, "bare_ionisation_energy_eV": 6.62, "bare_electron_affinity_eV": 1.19}, "film": {"formula": "AlAs", "space_group": "F-43m", "lattice_lengths_A": [5.667, 5.667, 5.667], "face": "(110)", "cells_in_the_ending": 1, "outer_planes_before_relaxing": "AlAs, AlAs at 2.0 Å", "on_the_relaxed_bare_face": "each element's outermost atom lies at a depth of 0.0 Å for As and 0.7 Å for Al", "note": "The lattice lengths are the unstrained crystal's, and the bare levels the strained film's.", "hse06_gap_eV": 1.98, "r2scan_rvv10_gap_without_spin_orbit_coupling_eV": 1.76, "spin_orbit_coupling_included": true, "bare_ionisation_energy_eV": 5.87, "bare_electron_affinity_eV": 3.89}, "fit": "3 cells of AlAs(110) on 4 of HfO₂(110), with [1-1-2] along [1-10], in 71.8 Å² and 186 atoms; the film is strained by +2.6% and +2.6% in the plane and −1.4% along its normal", "values": {"valence_offset_eV": 3.18, "conduction_offset_eV": -0.27, "work_of_separation_J_per_m2": 1.33, "shortest_distance_across_A": 1.73, "interface_dipole_eV": 2.43, "alignment": "straddling (type I), with the lower conduction edge in AlAs and the higher valence edge in AlAs"}, "standard_errors": {}, "definitions": {"valence_offset_eV": "The film's valence edge less the substrate's.", "conduction_offset_eV": "The film's conduction edge less the substrate's.", "work_of_separation_J_per_m2": "The energy to part the interface into two relaxed slabs, with the film still strained.", "shortest_distance_across_A": "The shortest distance between an atom of the substrate and one of the film.", "interface_dipole_eV": "How far joining raises the film's levels against the substrate's, from where a common vacuum level puts them."}, "search": ["the learned potential PET-MAD, with D3's dispersion, relaxed 32 placings, and has a work of separation of 1.45 J/m² for this one", "HfO₂ ends, before relaxing and in one cell of its face, in HfO₂, HfO₂ at 1.8 Å", "AlAs ends, before relaxing and in one cell of its face, in AlAs, AlAs at 2.0 Å"], "other_endings": [], "bonding": "shortest distance across 1.73 Å (Al–O, the film's atom first); contacts within 1.17 times their covalent radii and 0.7 Å of both atoms' shortest: Al–O 2.8 per nm² at 1.73–1.74 Å, As–Hf 2.8 per nm² at 2.74–2.99 Å", "structure": {"cell_A": [[7.125, 0.0, 0.0], [0.0, 10.076, 0.0], [0.0, 0.0, 50.4]], "symbols": "Hf O O Hf O O Hf O O Hf O O Hf O O Hf O O Hf O O Hf O O Hf O O Hf O O Hf O O Hf O O Hf O O Hf O O Hf O O Hf O O Hf O O Hf O O Hf O O Hf O O Hf O O Hf O O Hf O O Hf O O Hf O O Hf O O Hf O O Hf O O Hf O O Hf O O Hf O O Hf O O Hf O O Hf O O Hf O O Hf O O Hf O O Hf O O Hf O O Hf O O Hf O O Hf O O Hf O O Hf O O Al As Al As Al As Al As Al As Al As Al As Al As Al As Al As Al As Al As Al As Al As Al As Al As Al As Al As Al As Al As Al As Al As Al As Al As Al As Al As Al As", "substrate_atoms": 132, "positions_from_the_learned_potential_A": [[3.56, 10.07, 7.14], [1.78, 1.21, 6.88], [1.78, 3.82, 6.88], [1.78, 2.52, 8.53], [3.56, 3.76, 8.7], [0.0, 1.26, 8.71], [7.12, 0.0, 10.56], [1.78, 1.26, 10.49], [1.78, 3.78, 10.48], [1.78, 2.52, 12.27], [0.0, 3.78, 12.27], [3.56, 1.26, 12.27], [0.0, 0.0, 14.05], [1.78, 1.26, 14.05], [1.78, 3.78, 14.05], [1.78, 2.52, 15.83], [0.0, 3.78, 15.83], [0.0, 1.26, 15.83], [0.0, 0.0, 17.61], [1.78, 1.26, 17.61], [1.78, 3.78, 17.61], [1.78, 2.52, 19.4], [0.0, 3.78, 19.4], [0.0, 1.26, 19.4], [7.11, 10.05, 21.15], [1.82, 1.31, 21.33], [1.74, 3.86, 21.16], [1.64, 2.53, 23.06], [7.03, 3.68, 22.87], [6.94, 1.15, 23.12], [0.22, 9.97, 24.72], [1.98, 1.11, 24.46], [1.65, 3.96, 24.63], [3.56, 5.03, 7.14], [1.78, 6.25, 6.88], [1.78, 8.86, 6.88], [1.78, 7.55, 8.53], [3.56, 8.8, 8.7], [0.0, 6.3, 8.71], [7.12, 5.04, 10.56], [1.78, 6.3, 10.49], [1.78, 8.82, 10.48], [1.78, 7.56, 12.27], [0.0, 8.82, 12.27], [3.56, 6.3, 12.27], [0.0, 5.04, 14.05], [1.78, 6.3, 14.05], [1.78, 8.82, 14.05], [1.78, 7.56, 15.83], [0.0, 8.82, 15.83], [0.0, 6.3, 15.83], [0.0, 5.04, 17.61], [1.78, 6.3, 17.61], [1.78, 8.82, 17.61], [1.78, 7.56, 19.4], [0.0, 8.82, 19.4], [0.0, 6.3, 19.4], [7.12, 5.04, 21.13], [1.73, 6.36, 21.12], [1.83, 8.88, 21.19], [1.81, 7.55, 22.86], [0.01, 8.67, 22.87], [0.25, 6.17, 23.25], [6.87, 4.75, 24.7], [3.11, 5.32, 26.43], [1.84, 8.62, 24.68], [0.0, 10.07, 7.14], [5.34, 1.21, 6.88], [5.34, 3.82, 6.88], [5.35, 2.52, 8.53], [0.0, 3.76, 8.7], [3.56, 1.26, 8.71], [3.56, 0.0, 10.56], [5.34, 1.26, 10.49], [5.34, 3.78, 10.48], [5.34, 2.52, 12.27], [3.56, 3.78, 12.27], [7.12, 1.26, 12.27], [3.56, 0.0, 14.05], [5.34, 1.26, 14.05], [5.34, 3.78, 14.05], [5.34, 2.52, 15.83], [3.56, 3.78, 15.83], [3.56, 1.26, 15.83], [3.56, 0.0, 17.61], [5.34, 1.26, 17.61], [5.34, 3.78, 17.61], [5.34, 2.52, 19.4], [3.56, 3.78, 19.4], [3.56, 1.26, 19.4], [3.63, 10.06, 21.15], [5.38, 1.32, 21.09], [5.3, 3.85, 21.15], [5.31, 2.5, 22.8], [3.49, 3.46, 22.85], [4.07, 0.88, 23.11], [3.51, 9.83, 24.67], [7.02, 1.02, 26.21], [5.28, 3.47, 24.7], [0.0, 5.03, 7.14], [5.34, 6.25, 6.88], [5.34, 8.86, 6.88], [5.35, 7.55, 8.53], [0.0, 8.8, 8.7], [3.56, 6.3, 8.71], [3.56, 5.04, 10.56], [5.34, 6.3, 10.49], [5.34, 8.82, 10.48], [5.34, 7.56, 12.27], [3.56, 8.82, 12.27], [7.12, 6.3, 12.27], [3.56, 5.04, 14.05], [5.34, 6.3, 14.05], [5.34, 8.82, 14.05], [5.34, 7.56, 15.83], [3.56, 8.82, 15.83], [3.56, 6.3, 15.83], [3.56, 5.04, 17.61], [5.34, 6.3, 17.61], [5.34, 8.82, 17.61], [5.34, 7.56, 19.4], [3.56, 8.82, 19.4], [3.56, 6.3, 19.4], [3.49, 5.01, 21.18], [5.35, 6.35, 21.38], [5.36, 8.89, 21.14], [5.46, 7.52, 23.15], [3.65, 8.53, 22.96], [3.18, 5.99, 23.11], [3.61, 4.75, 24.69], [5.28, 6.1, 24.62], [5.44, 9.03, 24.79], [6.26, 2.22, 42.86], [4.14, 1.2, 43.52], [3.06, 1.97, 41.46], [0.71, 1.11, 41.37], [6.6, 1.98, 39.39], [4.24, 1.13, 39.42], [3.05, 1.97, 37.43], [0.7, 1.12, 37.43], [6.61, 1.97, 35.45], [4.26, 1.12, 35.45], [3.05, 1.97, 33.48], [0.7, 1.12, 33.48], [6.56, 2.01, 31.52], [4.21, 1.13, 31.45], [2.96, 1.98, 29.4], [0.61, 1.16, 29.58], [6.49, 1.93, 27.57], [4.09, 1.15, 27.36], [1.51, 5.58, 42.86], [6.52, 4.56, 43.52], [5.43, 5.33, 41.46], [3.08, 4.47, 41.37], [1.85, 5.34, 39.39], [6.62, 4.49, 39.42], [5.42, 5.33, 37.43], [3.07, 4.48, 37.43], [1.86, 5.33, 35.45], [6.63, 4.48, 35.45], [5.42, 5.33, 33.48], [3.07, 4.48, 33.48], [1.88, 5.33, 31.5], [6.64, 4.51, 31.48], [5.5, 5.29, 29.39], [3.17, 4.46, 29.6], [2.01, 5.53, 27.74], [6.84, 4.47, 27.47], [3.89, 8.94, 42.86], [1.77, 7.92, 43.52], [0.68, 8.69, 41.46], [5.46, 7.83, 41.37], [4.23, 8.7, 39.39], [1.87, 7.85, 39.42], [0.67, 8.69, 37.43], [5.45, 7.84, 37.43], [4.24, 8.69, 35.45], [1.88, 7.84, 35.45], [0.67, 8.69, 33.48], [5.45, 7.84, 33.48], [4.22, 8.69, 31.52], [1.88, 7.84, 31.55], [0.66, 8.77, 29.6], [5.48, 7.8, 29.57], [3.88, 8.94, 28.15], [1.76, 7.98, 27.64]], "relaxed_positions_A": [[3.56, 10.07, 7.14], [1.78, 1.21, 6.88], [1.78, 3.82, 6.88], [1.78, 2.52, 8.53], [3.56, 3.76, 8.7], [0.0, 1.26, 8.71], [7.12, 0.0, 10.56], [1.78, 1.26, 10.49], [1.78, 3.78, 10.48], [1.78, 2.52, 12.27], [0.0, 3.78, 12.27], [3.56, 1.26, 12.27], [0.0, 0.0, 14.05], [1.78, 1.26, 14.05], [1.78, 3.78, 14.05], [1.78, 2.52, 15.83], [0.0, 3.78, 15.83], [0.0, 1.26, 15.83], [0.0, 0.0, 17.61], [1.78, 1.26, 17.61], [1.78, 3.78, 17.61], [1.78, 2.52, 19.4], [0.0, 3.78, 19.4], [0.0, 1.26, 19.4], [7.11, 10.06, 21.18], [1.82, 1.33, 21.31], [1.73, 3.88, 21.15], [1.64, 2.52, 23.07], [7.03, 3.65, 22.85], [6.94, 1.12, 23.11], [0.21, 9.95, 24.74], [1.98, 1.08, 24.44], [1.65, 3.94, 24.61], [3.56, 5.03, 7.14], [1.78, 6.25, 6.88], [1.78, 8.86, 6.88], [1.78, 7.55, 8.53], [3.56, 8.8, 8.7], [0.0, 6.3, 8.71], [7.12, 5.04, 10.56], [1.78, 6.3, 10.49], [1.78, 8.82, 10.48], [1.78, 7.56, 12.27], [0.0, 8.82, 12.27], [3.56, 6.3, 12.27], [0.0, 5.04, 14.05], [1.78, 6.3, 14.05], [1.78, 8.82, 14.05], [1.78, 7.56, 15.83], [0.0, 8.82, 15.83], [0.0, 6.3, 15.83], [0.0, 5.04, 17.61], [1.78, 6.3, 17.61], [1.78, 8.82, 17.61], [1.78, 7.56, 19.4], [0.0, 8.82, 19.4], [0.0, 6.3, 19.4], [7.12, 5.05, 21.18], [1.74, 6.37, 21.1], [1.83, 8.89, 21.18], [1.8, 7.55, 22.85], [0.01, 8.65, 22.84], [0.25, 6.15, 23.22], [6.86, 4.74, 24.74], [3.08, 5.35, 26.41], [1.85, 8.62, 24.65], [0.0, 10.07, 7.14], [5.34, 1.21, 6.88], [5.34, 3.82, 6.88], [5.35, 2.52, 8.53], [0.0, 3.76, 8.7], [3.56, 1.26, 8.71], [3.56, 0.0, 10.56], [5.34, 1.26, 10.49], [5.34, 3.78, 10.48], [5.34, 2.52, 12.27], [3.56, 3.78, 12.27], [7.12, 1.26, 12.27], [3.56, 0.0, 14.05], [5.34, 1.26, 14.05], [5.34, 3.78, 14.05], [5.34, 2.52, 15.83], [3.56, 3.78, 15.83], [3.56, 1.26, 15.83], [3.56, 0.0, 17.61], [5.34, 1.26, 17.61], [5.34, 3.78, 17.61], [5.34, 2.52, 19.4], [3.56, 3.78, 19.4], [3.56, 1.26, 19.4], [3.64, 10.05, 21.19], [5.38, 1.33, 21.08], [5.3, 3.87, 21.14], [5.31, 2.5, 22.81], [3.49, 3.44, 22.83], [4.09, 0.86, 23.12], [3.51, 9.83, 24.7], [6.99, 1.09, 26.14], [5.27, 3.46, 24.7], [0.0, 5.03, 7.14], [5.34, 6.25, 6.88], [5.34, 8.86, 6.88], [5.35, 7.55, 8.53], [0.0, 8.8, 8.7], [3.56, 6.3, 8.71], [3.56, 5.04, 10.56], [5.34, 6.3, 10.49], [5.34, 8.82, 10.48], [5.34, 7.56, 12.27], [3.56, 8.82, 12.27], [7.12, 6.3, 12.27], [3.56, 5.04, 14.05], [5.34, 6.3, 14.05], [5.34, 8.82, 14.05], [5.34, 7.56, 15.83], [3.56, 8.82, 15.83], [3.56, 6.3, 15.83], [3.56, 5.04, 17.61], [5.34, 6.3, 17.61], [5.34, 8.82, 17.61], [5.34, 7.56, 19.4], [3.56, 8.82, 19.4], [3.56, 6.3, 19.4], [3.49, 5.01, 21.21], [5.34, 6.37, 21.37], [5.37, 8.92, 21.11], [5.46, 7.51, 23.18], [3.66, 8.51, 22.91], [3.18, 5.97, 23.12], [3.6, 4.74, 24.71], [5.28, 6.08, 24.61], [5.44, 9.01, 24.76], [6.22, 2.22, 42.84], [4.1, 1.2, 43.5], [3.02, 1.97, 41.43], [0.67, 1.11, 41.35], [6.56, 1.99, 39.36], [4.2, 1.14, 39.39], [3.01, 1.98, 37.4], [0.66, 1.12, 37.4], [6.57, 1.98, 35.43], [4.22, 1.12, 35.43], [3.01, 1.98, 33.45], [0.66, 1.12, 33.45], [6.53, 2.01, 31.5], [4.17, 1.12, 31.41], [2.92, 1.96, 29.39], [0.58, 1.15, 29.53], [6.45, 1.94, 27.55], [4.06, 1.12, 27.3], [1.47, 5.58, 42.84], [6.48, 4.56, 43.5], [5.39, 5.33, 41.43], [3.04, 4.47, 41.35], [1.81, 5.34, 39.36], [6.58, 4.5, 39.39], [5.38, 5.34, 37.4], [3.03, 4.48, 37.4], [1.82, 5.34, 35.43], [6.6, 4.48, 35.43], [5.38, 5.34, 33.45], [3.03, 4.48, 33.45], [1.85, 5.33, 31.48], [6.62, 4.5, 31.46], [5.47, 5.29, 29.4], [3.14, 4.44, 29.57], [1.98, 5.54, 27.74], [6.83, 4.47, 27.46], [3.85, 8.94, 42.84], [1.73, 7.92, 43.5], [0.64, 8.69, 41.43], [5.42, 7.83, 41.35], [4.19, 8.7, 39.36], [1.83, 7.85, 39.39], [0.63, 8.69, 37.4], [5.41, 7.84, 37.4], [4.2, 8.69, 35.43], [1.85, 7.84, 35.43], [0.63, 8.69, 33.45], [5.41, 7.84, 33.45], [4.18, 8.69, 31.5], [1.84, 7.83, 31.51], [0.62, 8.76, 29.57], [5.44, 7.8, 29.52], [3.83, 8.9, 28.1], [1.68, 7.98, 27.55]], "largest_force_eV_per_A": 0.065}, "notes_on_the_results": {"warnings": ["The joined cell has rearranged, moving an atom of O in HfO₂ by 2.3 Å, and another search could end elsewhere.", "The crystals have begun to react or mix, and the values include that. These atoms have lost at least half of their shortest bonds to their own crystal, and are bonded to the other: 2 O of HfO₂ (from Hf to Al)."]}, "run_times": ["structure search with the learned potential PET-MAD and D3 (186 atoms): 541 s on 16 vCPUs (AMD EPYC).", "r²SCAN+rVV10 potentials and edges of a bulk crystal in our DFT code, 2 runs (2 to 3 atoms): 4 to 7 s each on 16 vCPUs (AMD EPYC, Intel Xeon).", "HSE06 band edges of a bulk crystal in our DFT code, 2 runs (2 to 3 atoms): 6 to 8 s each on 16 vCPUs (AMD EPYC, Intel Xeon).", "r²SCAN+rVV10 relaxation of a slab in our DFT code, 3 runs (54 to 186 atoms): 56 to 851 s each on 16 vCPUs (AMD EPYC, Intel Xeon).", "r²SCAN+rVV10 single point of a slab in our DFT code, 3 runs (54 to 186 atoms): 19 to 411 s each on 16 vCPUs (AMD EPYC, Intel Xeon)."]}